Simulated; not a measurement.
{"material": "amorphous Si₃₈Y₃₃Sr₂₀Ti₉ oxide", "family": "silicate, aluminate and oxynitride glasses", "design": {"Al": 0, "Mg": 0, "Sr": 20, "La": 0, "Y": 33, "Sc": 0, "Ta": 0, "Ti": 9, "nitrogen": 0}, "nominal_atomic_percent": {"Si": 14.42, "Y": 12.52, "Sr": 7.59, "Ti": 3.42, "O": 62.05}, "method": "One small cell of this glass, which a learned potential quenched from the melt. r²SCAN in the DFT code relaxed the atoms without spin, in a cell whose volume the potential had set, and HSE06 was run on the result. A gap lies between a cell's highest filled and lowest empty levels at Γ, so tail and defect states count. The formation energy is from the elements' crystals and O₂ and N₂ molecules, with no correction. The quench is many orders of magnitude faster than any real melt's, and the glass has no hydrogen or pores, so a deposited film may be denser or lighter. This composition may crystallise or unmix when it is really melted.", "check_against_measurements": "None of these values has been checked against measurements.", "atoms_in_the_cell": {"O": 49, "Si": 12, "Sr": 6, "Ti": 2, "Y": 10}, "shows_crystalline_order": false, "formation_energy_ev_per_atom": -3.345, "r2scan_gap_ev": 3.965, "hse06_gap_ev": 5.305, "relaxation": {"converged": true, "steps": 6, "energy_change_ev": -0.082, "largest_force_left_ev_per_angstrom": 0.054}, "structure_from_the_learned_potential": {"cubic_cell_side_angstrom": 10.4, "positions_angstrom": {"O": [[0.947, 6.152, 10.11], [1.434, 4.808, 7.915], [2.059, 1.208, 1.21], [2.554, 2.296, 4.517], [4.565, 0.687, 8.157], [1.781, 7.547, 2.355], [0.363, 1.886, 3.116], [9.009, 7.427, 10.01], [2.056, 7.957, 5.307], [6.796, 1.799, 0.861], [8.312, 1.362, 6.189], [1.569, 4.695, 4.732], [0.902, 8.752, 9.898], [7.305, 9.179, 0.795], [6.971, 4.694, 5.303], [6.318, 9.43, 7.589], [1.514, 3.591, 10.356], [9.439, 2.439, 8.332], [3.378, 5.376, 9.745], [4.506, 3.349, 7.83], [5.971, 7.398, 9.269], [9.557, 4.959, 6.061], [6.361, 4.714, 10.176], [6.089, 3.822, 2.506], [3.718, 9.018, 6.906], [7.994, 7.082, 5.739], [0.605, 0.625, 5.316], [10.078, 7.376, 4.247], [4.255, 10.053, 0.684], [4.728, 7.658, 4.709], [4.026, 2.148, 10.126], [3.584, 6.431, 6.837], [10.168, 9.577, 2.713], [4.586, 1.715, 2.219], [10.363, 7.469, 7.798], [2.327, 10.181, 3.558], [7.114, 1.607, 8.619], [5.006, 6.383, 1.772], [7.902, 9.159, 4.228], [5.138, 0.327, 5.515], [9.69, 1.337, 0.427], [4.27, 4.258, 4.616], [2.25, 1.725, 7.983], [2.695, 4.157, 2.457], [8.996, 10.102, 8.287], [7.452, 5.649, 7.71], [7.708, 6.753, 3.065], [9.617, 3.797, 1.268], [6.942, 1.466, 3.506]], "Si": [[1.818, 4.873, 9.456], [8.448, 7.648, 4.219], [8.49, 1.214, 7.809], [3.605, 7.72, 5.869], [0.137, 7.394, 9.415], [6.204, 2.228, 2.302], [2.818, 3.88, 4.062], [1.529, 1.123, 4.029], [3.625, 1.116, 0.992], [4.998, 10.054, 6.938], [8.049, 5.446, 6.21], [3.724, 2.091, 8.454]], "Sr": [[0.602, 2.923, 6.601], [1.221, 9.92, 7.53], [5.902, 2.58, 5.789], [0.453, 5.47, 2.534], [3.249, 7.767, 0.474], [5.485, 9.674, 3.408]], "Ti": [[0.498, 2.432, 1.151], [1.156, 8.643, 3.544]], "Y": [[1.01, 6.18, 6.245], [5.19, 5.505, 8.286], [6.149, 0.038, 9.842], [8.109, 3.158, 10.068], [7.837, 7.952, 7.971], [8.926, 0.668, 4.186], [5.677, 5.739, 3.829], [4.446, 4.305, 1.022], [9.471, 9.632, 0.63], [6.922, 6.86, 0.725]]}}, "structure_relaxed_by_dft": {"cubic_cell_side_angstrom": 10.4, "positions_angstrom": {"O": [[0.961, 6.162, 10.1], [1.45, 4.802, 7.917], [2.073, 1.236, 1.206], [2.562, 2.289, 4.5], [4.565, 0.667, 8.167], [1.758, 7.574, 2.336], [0.362, 1.897, 3.099], [9.018, 7.418, 10.005], [2.06, 7.948, 5.281], [6.809, 1.793, 0.873], [8.313, 1.321, 6.199], [1.578, 4.686, 4.735], [0.905, 8.75, 9.88], [7.329, 9.171, 0.76], [6.965, 4.686, 5.316], [6.318, 9.424, 7.589], [1.552, 3.595, 10.359], [9.436, 2.419, 8.323], [3.387, 5.405, 9.742], [4.506, 3.332, 7.821], [5.957, 7.391, 9.273], [9.548, 4.942, 6.085], [6.363, 4.713, 10.164], [6.102, 3.834, 2.491], [3.71, 9.002, 6.918], [7.988, 7.079, 5.729], [0.597, 0.63, 5.295], [10.076, 7.388, 4.24], [4.266, 10.061, 0.687], [4.738, 7.643, 4.739], [4.049, 2.154, 10.124], [3.55, 6.419, 6.837], [10.142, 9.585, 2.713], [4.586, 1.748, 2.21], [10.38, 7.462, 7.793], [2.312, 10.182, 3.537], [7.109, 1.611, 8.624], [5.009, 6.381, 1.752], [7.902, 9.169, 4.251], [5.123, 0.327, 5.537], [9.695, 1.357, 0.415], [4.275, 4.261, 4.648], [2.245, 1.719, 8.005], [2.714, 4.167, 2.476], [8.968, 10.093, 8.333], [7.449, 5.668, 7.704], [7.685, 6.791, 3.061], [9.638, 3.806, 1.247], [6.922, 1.47, 3.519]], "Si": [[1.831, 4.883, 9.457], [8.448, 7.656, 4.22], [8.476, 1.201, 7.818], [3.589, 7.707, 5.876], [0.14, 7.393, 9.405], [6.206, 2.239, 2.305], [2.829, 3.876, 4.074], [1.525, 1.127, 4.016], [3.63, 1.128, 0.988], [4.982, 10.039, 6.948], [8.047, 5.449, 6.21], [3.727, 2.076, 8.459]], "Sr": [[0.613, 2.938, 6.612], [1.202, 9.933, 7.551], [5.891, 2.57, 5.78], [0.469, 5.458, 2.561], [3.233, 7.777, 0.443], [5.475, 9.675, 3.46]], "Ti": [[0.497, 2.439, 1.147], [1.136, 8.654, 3.529]], "Y": [[1.018, 6.171, 6.242], [5.196, 5.486, 8.279], [6.157, 0.032, 9.84], [8.115, 3.147, 10.072], [7.831, 7.954, 7.969], [8.927, 0.673, 4.194], [5.676, 5.735, 3.832], [4.445, 4.301, 1.005], [9.476, 9.635, 0.616], [6.924, 6.835, 0.71]]}}, "run_times": ["a learned potential's quench at 7 K/ps in LAMMPS, 4 melts to a run, 4 runs (398 to 401 atoms): 2,452 to 2,539 s each on 4 vCPUs (Intel Xeon).", "a learned potential's quench of 6 small cells in LAMMPS (79 atoms): 199 s on 4 vCPUs (AMD EPYC).", "r²SCAN relaxation, 6 runs (79 to 82 atoms): 21 to 157 s each on 16 vCPUs (AMD EPYC, Intel Xeon).", "r²SCAN single point, 6 runs (79 to 82 atoms): 7 to 10 s each on 16 vCPUs (AMD EPYC).", "HSE06 single point, 6 runs (79 to 82 atoms): 13 to 31 s each on 16 vCPUs (AMD EPYC, Intel Xeon)."]}